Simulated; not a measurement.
{"formula": "Y9Al3N2", "space_group": "P-3m1", "property": "a calculation that gave no result", "of": {"calculation": "magnetocrystalline anisotropy", "settings": {"functional": "r2SCAN", "self-consistent": false}}, "method": {"name": "magnetocrystalline anisotropy, for the crystal as relaxed in r²SCAN", "program": "dft"}, "caution": "The crystal's structure or ground state is in some doubt; see the notes after the results.", "structure": {"cell": {"a": 6.772, "c": 8.309}, "sites": [["Y", "3e", 0.5, 0, 0], ["Y", "6i", 0.1698, 0.8302, 0.3292], ["Al", "1a", 0, 0, 0], ["Al", "2d", "1/3", "2/3", 0.6651], ["N", "2d", "1/3", "2/3", 0.1642]], "relaxed_in": "r²SCAN", "starting_structure": "a guess, made by putting other elements into a known structure and scaling its cell"}, "ground_state": {"method": "r²SCAN", "program": "dft", "energy_above_hull_meV_per_atom": 52, "magnetic_order": "ferromagnetic", "kind_of_order_is_decided_in_this_method": false}, "notes_on_the_results": {"notes": ["The anisotropy is not settled, since the spins' response to spin–orbit coupling could not be solved.", "The remaining notes are on the crystal's structure and ground state.", "The magnetic order is undecided, since the lowest states are too close to rank with confidence. DFT often gives a metal weak moments that the real one lacks, so this one's may not be real."]}, "run_times": {"this_calculation": ["r²SCAN single point with force-theorem magnetic anisotropy, stopped by an error (14 atoms, 144 k-points, spin-polarised): 44 s on 16 vCPUs (AMD EPYC)."]}}